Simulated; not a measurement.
{"material": "amorphous Si₅₃Al₄₁Ti₆ oxynitride with 26% N", "family": "silicate, aluminate and oxynitride glasses", "design": {"Al": 41, "Mg": 0, "Sr": 0, "La": 0, "Y": 0, "Sc": 0, "Ta": 0, "Ti": 6, "nitrogen": 26}, "nominal_atomic_percent": {"Si": 20.48, "Al": 15.84, "Ti": 2.32, "O": 45.41, "N": 15.96}, "method": "One small cell of this glass, which a learned potential quenched from the melt. r²SCAN in the DFT code relaxed the atoms without spin, in a cell whose volume the potential had set, and HSE06 was run on the result. A gap lies between a cell's highest filled and lowest empty levels at Γ, so tail and defect states count. The formation energy is from the elements' crystals and O₂ and N₂ molecules, with no correction. The quench is many orders of magnitude faster than any real melt's, and the glass has no hydrogen or pores, so a deposited film may be denser or lighter. This composition may crystallise, unmix or lose nitrogen when it is really melted.", "check_against_measurements": "None of these values has been checked against measurements.", "atoms_in_the_cell": {"Al": 13, "N": 13, "O": 36, "Si": 16, "Ti": 2}, "shows_crystalline_order": false, "formation_energy_ev_per_atom": -2.46, "r2scan_gap_ev": 2.283, "hse06_gap_ev": 3.425, "relaxation": {"converged": true, "steps": 6, "energy_change_ev": -0.139, "largest_force_left_ev_per_angstrom": 0.05}, "structure_from_the_learned_potential": {"cubic_cell_side_angstrom": 9.97, "positions_angstrom": {"Al": [[8.654, 8.717, 9.249], [9.922, 3.264, 0.703], [0.032, 5.618, 3.274], [3.699, 0.43, 9.47], [1.626, 8.457, 3.734], [7.236, 3.808, 2.608], [4.592, 4.121, 3.03], [5.586, 9.202, 8.114], [9.276, 9.32, 6.086], [1.962, 7.549, 1.386], [5.008, 8.243, 1.251], [0.963, 0.557, 1.032], [4.52, 0.497, 6.037]], "N": [[7.306, 2.92, 6.439], [5.77, 2.61, 2.996], [6.948, 1.207, 0.88], [9.652, 1.647, 1.941], [4.795, 3.777, 6.858], [6.157, 3.291, 8.896], [9.77, 9.025, 7.841], [8.798, 2.167, 8.904], [8.371, 3.09, 3.863], [4.073, 1.466, 0.94], [4.636, 0.997, 7.871], [0.059, 5.945, 7.46], [7.88, 0.104, 3.36]], "O": [[0.985, 2.137, 4.396], [9.175, 9.539, 0.746], [1.933, 0.035, 9.421], [6.376, 7.709, 3.865], [0.722, 9.545, 4.875], [5.95, 0.343, 4.997], [2.442, 8.389, 7.399], [3.494, 4.03, 1.695], [1.058, 6.991, 2.863], [9.953, 3.281, 6.712], [5.352, 9.695, 2.464], [3.176, 0.852, 5.03], [8.74, 6.931, 9.353], [6.053, 5.192, 2.795], [1.486, 0.879, 6.95], [8.346, 6.014, 2.846], [7.985, 3.659, 0.984], [1.583, 2.312, 0.688], [4.772, 8.728, 6.584], [7.016, 5.583, 7.257], [3.367, 3.166, 9.059], [7.176, 8.646, 8.277], [3.851, 4.609, 4.473], [3.627, 7.381, 1.659], [0.412, 4.051, 2.474], [2.184, 4.393, 6.512], [6.534, 7.413, 1.333], [3.931, 6.292, 6.557], [1.287, 7.161, 9.823], [0.392, 4.701, 9.841], [8.372, 7.871, 5.776], [0.251, 5.274, 4.931], [1.68, 9.278, 2.109], [4.709, 8.95, 9.622], [2.924, 8.017, 4.786], [8.68, 1.014, 6.101]], "Si": [[1.372, 9.493, 7.924], [3.124, 2.865, 0.681], [4.67, 2.729, 8.203], [3.667, 4.757, 6.045], [9.904, 2.692, 3.289], [3.444, 7.775, 6.268], [6.878, 6.639, 2.697], [6.444, 9.333, 3.734], [0.233, 6.12, 9.164], [1.608, 0.967, 5.317], [0.607, 4.742, 6.389], [6.433, 4.073, 7.311], [7.414, 2.555, 9.792], [8.757, 2.338, 7.212], [8.321, 0.582, 1.805], [5.496, 1.369, 1.849]], "Ti": [[7.355, 1.893, 4.818], [8.341, 6.885, 7.292]]}}, "structure_relaxed_by_dft": {"cubic_cell_side_angstrom": 9.97, "positions_angstrom": {"Al": [[8.671, 8.704, 9.244], [9.884, 3.239, 0.639], [0.041, 5.628, 3.283], [3.699, 0.41, 9.46], [1.671, 8.459, 3.737], [7.198, 3.783, 2.586], [4.558, 4.139, 3.034], [5.612, 9.214, 8.137], [9.292, 9.292, 6.081], [1.978, 7.522, 1.385], [5.005, 8.222, 1.257], [0.968, 0.559, 1.051], [4.502, 0.488, 6.051]], "N": [[7.295, 2.833, 6.472], [5.725, 2.624, 2.981], [6.937, 1.197, 0.877], [9.656, 1.634, 1.951], [4.787, 3.772, 6.846], [6.151, 3.276, 8.877], [9.783, 9.026, 7.837], [8.81, 2.229, 8.935], [8.339, 3.072, 3.839], [4.075, 1.478, 0.906], [4.628, 0.998, 7.877], [0.088, 5.952, 7.467], [7.838, 0.151, 3.374]], "O": [[0.979, 2.139, 4.393], [9.173, 9.533, 0.752], [1.934, 0.04, 9.414], [6.359, 7.724, 3.874], [0.764, 9.53, 4.894], [5.918, 0.343, 4.996], [2.443, 8.447, 7.361], [3.462, 4.042, 1.692], [1.087, 6.995, 2.877], [9.919, 3.301, 6.727], [5.329, 9.701, 2.462], [3.176, 0.89, 5.033], [8.746, 6.918, 9.32], [6.059, 5.201, 2.792], [1.484, 0.929, 6.956], [8.372, 6.07, 2.85], [7.967, 3.646, 0.976], [1.575, 2.311, 0.675], [4.797, 8.718, 6.606], [7.059, 5.525, 7.183], [3.342, 3.191, 9.052], [7.199, 8.643, 8.272], [3.843, 4.687, 4.473], [3.637, 7.356, 1.691], [0.394, 4.05, 2.474], [2.183, 4.349, 6.507], [6.546, 7.434, 1.353], [3.88, 6.289, 6.615], [1.296, 7.158, 9.832], [0.385, 4.71, 9.865], [8.416, 7.832, 5.775], [0.247, 5.252, 4.929], [1.715, 9.277, 2.102], [4.713, 8.938, 9.628], [2.983, 8.017, 4.778], [8.745, 1.005, 6.098]], "Si": [[1.372, 9.531, 7.913], [3.112, 2.879, 0.673], [4.651, 2.746, 8.214], [3.661, 4.766, 6.05], [9.892, 2.701, 3.285], [3.461, 7.781, 6.279], [6.886, 6.647, 2.716], [6.406, 9.342, 3.736], [0.241, 6.118, 9.169], [1.605, 0.985, 5.328], [0.615, 4.734, 6.389], [6.437, 4.039, 7.284], [7.391, 2.549, 9.797], [8.758, 2.324, 7.233], [8.314, 0.586, 1.802], [5.478, 1.37, 1.843]], "Ti": [[7.385, 1.854, 4.803], [8.352, 6.849, 7.288]]}}, "run_times": ["a learned potential's quench at 7 K/ps in LAMMPS, 4 melts to a run, 4 runs (399 to 401 atoms): 4,850 to 5,254 s each on 4 vCPUs (AMD EPYC).", "a learned potential's quench of 6 small cells in LAMMPS (80 atoms): 336 s on 4 vCPUs (AMD EPYC).", "r²SCAN relaxation, 6 runs (80 to 83 atoms): 13 to 75 s each on 16 vCPUs (AMD EPYC, Intel Xeon).", "r²SCAN single point, 6 runs (80 to 83 atoms): 6 to 19 s each on 16 vCPUs (AMD EPYC, Intel Xeon).", "HSE06 single point, 6 runs (80 to 83 atoms): 13 to 25 s each on 16 vCPUs (AMD EPYC, Intel Xeon)."]}